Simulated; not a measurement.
{"formula": "La8RhIn3", "space_group": "P6_3mc", "property": "plasma frequency and Fermi velocity", "method": {"name": "r²SCAN", "program": "The DFT code and BoltzTraP2 26.3.1", "known_error": "In our tests on 28 metals, its plasma frequencies missed the measured ones by 13% in the median and were mostly too high, most of all in the magnets Fe and FeSn, at 1.7 and 2.6 times the measured."}, "notes": ["BoltzTraP2 interpolated the bands from 190 irreducible k-points. The sums over the Fermi surface are at 300 K, without spin–orbit coupling. The plasma frequency is Drude's, unscreened. All electrons are taken to have one mean free path λ, which isn't calculated. Correlations that make electrons heavier are left out."], "values": {"plasma_frequency_eV": 1.09, "rms_fermi_velocity_1e5_m_per_s": 1.97, "resistivity_times_mean_free_path_1e-16_ohm_m2": 87.9, "lowest_plasma_frequency_eV": 1.0, "highest_plasma_frequency_eV": 1.26, "resistivity_times_mean_free_path_along_best_axis_1e-16_ohm_m2": 68.2, "resistivity_times_mean_free_path_along_worst_axis_1e-16_ohm_m2": 103}, "structure": {"cell": {"a": 11.068, "c": 7.184}, "sites": [["La", "2a", 0, 0, 0], ["La", "2b", "1/3", "2/3", 0.1244], ["La", "6c", 0.1755, 0.8245, 0.7769], ["La", "6c", 0.4659, 0.5341, 0.5164], ["Rh", "2b", "1/3", "2/3", 0.7201], ["In", "6c", 0.1646, 0.8354, 0.2585]], "relaxed_in": "r²SCAN", "starting_structure": "a guess, made by putting other elements into another crystal's structure, and relaxing or resizing it with learned potentials"}, "ground_state": {"method": "r²SCAN", "program": "dft", "energy_above_hull_meV_per_atom": 0, "magnetic_order": "none"}, "notes_on_the_results": {"notes": ["The plasma frequency is 1.00 eV in the ab plane and 1.26 along c, with a root mean square of 1.09. On their own k-mesh, these sums have 0.37 states per eV and atom at the Fermi level.", "The resistivity times λ is 103 × 10⁻¹⁶ Ω m² in the ab plane and 68.2 along c, with a harmonic mean of 87.9."]}, "run_times": {"this_property": ["r²SCAN single point with band energies, 7 runs (24 atoms, 96 k-points): from 33 s (bands at 20 k-points) to 9.9 min (bands at 320 k-points) on 16 vCPUs, summing to 22 min.", "BoltzTraP2, band interpolation and Boltzmann transport, 4 runs (24 atoms): from 2 s (14 bands, 20 irreducible k-points) to 5 s (19 bands, 190 irreducible k-points) on 4 vCPUs (AMD EPYC), summing to 13 s.", "Together these used 5.7 vCPU-hours."]}}